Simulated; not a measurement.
{"reaction": "Sc(Me-amd)Cp2 + HCOOH → Sc(HCOO)Cp2 + HMe-amd", "what": "Protolysis in the gas: the HCOO of HCOOH takes the place of Me-amd on Sc, and that leaves with its H.", "abbreviations": {"HMe-amd": "N,N'-dimethylacetamidine, C4H10N2", "Me-amd": "N,N'-dimethylacetamidinate, C4H9N2", "Cp": "cyclopentadienyl, C5H5", "HCOO": "formate"}, "about": "One reaction of two uncharged molecules in the gas. The first is a precursor for atomic layer or chemical vapour deposition, a fragment of one or the product of its earlier exchanges, and the other a co-reactant, etchant, by-product or radical that it may meet. Such reactions run where doses overlap, and are only analogues of those on a surface. The reaction was listed by rule, so the same pair may react faster in another way, and its molecules may never have been made. Each is taken as a monomer, though some, such as BH3 and many of Al's, dimerise. Formulas show which atoms are joined, and no multiple bonds.", "method": {"program": "PySCF 2.15.1, in Gaussian basis sets with density fitting. Elements beyond Kr have scalar-relativistic core potentials, and lighter ones no relativity.", "search": "The learned potential OrbMol-v2 searched each molecule's shapes, conformers and spins. It sought the path from random guesses with the bonds half made, and by drawing the free molecules together, and followed each saddle down on both sides. Isomers of one complex are taken to interconvert freely.", "structures": "The lowest few forms of each molecule and the lowest path's saddles were relaxed in ωB97X-D3(BJ), in def2-TZVP with def2-SVP on C and H. So were that path's intermediates, and the reactants' complex and the deepest one where the potential binds them by over 34 kJ/mol, in one whole spin. That functional also gave the harmonic vibrations (by finite differences), the dipoles, the Mayer bond orders and the Hirshfeld charges, whose free atoms are spherical, spin-restricted Hartree–Fock ones.", "energies": "Single points on those structures in def2-TZVPD, with no counterpoise correction. ωB97M-V is the main method, and each molecule has the spin that is lowest in it. Open shells are unrestricted, and so is a singlet saddle, pair's complex or molecule with a partly filled d shell, where ωB97X-D3(BJ) finds that lower. Those states were tested for stability only in that functional, from which the others start. The d⁰ molecules of Cr, Ru and Os were tested too, unless a doubt says otherwise, but are taken as open shells only where all four functionals prefer that by 8 kJ/mol or more, since exact exchange favours it. Other singlet molecules are restricted and untested. r²SCAN has no exact exchange, and usually puts barriers too low. Spin–orbit coupling is left out, but for the levels of free O, OH and halogen atoms, which are from separate first-order PBE0 runs in our DFT code.", "thermal_terms": "Ideal gases at 1 bar, of rigid rotors with unscaled harmonic vibrations, each in one conformer. The entropy of modes under about 100 cm⁻¹ is damped by Grimme's formula. All the methods share these terms.", "rates": "Transition-state theory from the free reactants over each saddle, with Eckart's tunnelling. That is in series with their meeting, as hard spheres 5 Å across, and with the products' parting, by detailed balance with such a meeting (or for a single product, with its falling apart at kT/h). They're forward rates, in the limit of high pressure, with any complex in a steady state. An error of 10 kJ/mol changes one eightfold at 300 °C. The shared entropies' error can be tenfold too, and isn't in the spread."}, "known_errors": ["Against measurements on small molecules, ωB97M-V missed three of our five marks. Its reaction enthalpies are off by 7 kJ/mol on average (8%) in 27 cases with no transition metal, which passed, and by 20 (24%) in 14 with one, which missed. Its 16 rates of abstraction are off threefold on average, which passed. Its 12 other rates are off twentyfold, and their changes between like cases by 106%, which missed. The worst are its only two of transition metals: Ti(NMe2)4 with NH3 is ten million times too slow, for no known reason, and Fe(CO)4 with H2, which changes spin, 20,000 times too fast. Its 20 activation energies are off by 7 kJ/mol (42%), which missed. In that order CCSD(T), which lacks that Ti case, is off by 6%, 16%, elevenfold, eightfold and 21%. Four more cases have no calculated rate. Nearly all the rates are of silanes and germanes, and none is of Mo, W, Ru, Rh or Ir, nor of an exchange between centres, a silylation, an addition to an oxo or a transfer of O.", "In 47 random cases with a rate, most of them small, a separate search from other random starts gave one over ten times higher in 1 (2%), by 300,000 times, and over ten times lower in 2.", "DFT refines only the potential's lowest saddle for a stage, unless that fails. "], "molecules": {"Sc(Me-amd)Cp2": {"spin": "singlet", "reacting_bonds": ["Sc–N 2.18 Å, order 0.58; summed over that group's 2 donor atoms, 1.16"], "charges_e": ["Sc +0.42"], "dipole_D": 2.59, "symmetry_number": 1}, "HCOOH": {"spin": "singlet", "reacting_bonds": ["H–O 0.97 Å, order 0.95"], "dipole_D": 1.52, "symmetry_number": 1}, "Sc(HCOO)Cp2": {"spin": "singlet", "reacting_bonds": ["Sc–O 2.19 Å, order 0.54; summed over that group's 2 donor atoms, 1.07"], "charges_e": ["Sc +0.45"], "dipole_D": 0.6, "symmetry_number": 2}, "HMe-amd": {"spin": "singlet", "reacting_bonds": ["H–N 1.00 Å, order 0.97"], "dipole_D": 2.53, "symmetry_number": 1}}, "reaction_enthalpy_at_298_K_kJ_mol": {"ωB97M-V": -48.8, "PW6B95-D3(BJ)": -49.0, "PBE0-D3(BJ)": -43.4, "r²SCAN-D4": -51.1, "range": "7.7 kJ/mol, 16% of their mean size", "signs": "agree"}, "of_which_zero_point_kJ_mol": 4.7, "ωB97M-V_reaction_free_energy_at_1_bar_kJ_mol": {"100 °C": -49.8, "200 °C": -51.3, "300 °C": -53.1, "400 °C": -55.0}, "paths": [{"whole_spin": "singlet", "tries": 88, "path": "The lowest found. A lower one may exist.", "stages": [{"no_barrier": "On the potential the free reactants can fall together into the products' complex with no barrier. ωB97X-D3(BJ) single points at 25 places on that approach, from +7 to -123 kJ/mol over those molecules in their lowest spins, show none over 4 kJ/mol, though one between two of them wouldn't show, and that functional and basis tend to bind more than ωB97M-V does."}], "lowest_complexes_found": [{"what": "the products' complex", "enthalpy_over_the_free_reactants_at_298_K_kJ_mol": {"ωB97M-V": -117.2, "PW6B95-D3(BJ)": -117.1, "PBE0-D3(BJ)": -115.0, "r²SCAN-D4": -119.8, "range": "4.8 kJ/mol, 4% of their mean size", "signs": "agree"}, "entropy_at_298_K_J_mol_K": -187.3, "parting": ["Sc–N 2.28 Å, order 0.42; summed over that group's 2 donor atoms, 0.45", "H–O 1.93 Å, order 0.07"], "forming": ["Sc–O 2.04 Å, order 0.51", "H–N 1.02 Å, order 0.91"], "charge_on_the_first_reactants_atoms_e": 0.26}]}], "rates": {"no_saddle": "The methods enter only by the reaction's free energy, so their agreement says nothing of the rate's error.", "°C": [100, 200, 300, 400], "log10_rate_constant_cm3_per_molecule_and_s": {"hard spheres": [-9.5, -9.4, -9.4, -9.3]}, "ωB97M-V_log10_chance_per_collision": [0.0, 0.0, 0.0, 0.0], "ωB97M-V_limited_at_300_°C_by": "the reactants' meeting, so this is only a ceiling, and the need to line up can make the real rate far lower"}, "run_times": ["search over shapes, conformers and spins, with the learned potential OrbMol-v2, 2 runs (25 to 36 atoms): 106 to 373 s each on 16 vCPUs (AMD EPYC, Intel Xeon).", "ωB97X-D3(BJ) relaxations and vibrations, and single points in four functionals, in PySCF, 2 runs (25 to 36 atoms): 2,720 to 10,709 s each on 16 vCPUs (AMD EPYC).", "search over shapes, conformers and spins, with the learned potential OrbMol-v2, 2 runs (5 to 16 atoms): 21 to 56 s each on 4 vCPUs (AMD EPYC).", "ωB97X-D3(BJ) relaxations and vibrations, and single points in four functionals, in PySCF (5 atoms): 63 s on 4 vCPUs (AMD EPYC).", "ωB97X-D3(BJ) relaxations and vibrations, and single points in four functionals, in PySCF (16 atoms): 518 s on 8 vCPUs (Intel Xeon).", "search for a reaction's path, with the learned potential OrbMol-v2 (41 atoms): 3,486 s on 16 vCPUs (AMD EPYC).", "ωB97X-D3(BJ) single points along a path, in PySCF (41 atoms): 3,501 s on 32 vCPUs (AMD EPYC).", "ωB97X-D3(BJ) relaxation of a complex, its vibrations, and single points in four functionals, in PySCF, 2 runs (41 atoms): 13,684 to 15,675 s each on 32 vCPUs (AMD EPYC)."]}